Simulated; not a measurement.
{"formula": "Fr2MgH4", "space_group": "I4/mmm", "property": "orbital make-up of the electronic states", "method": {"name": "r²SCAN, with Löwdin's projections of the states", "program": "our DFT code", "known_error": "In our tests on 61 crystals, our DFT code and VASP agreed within 0.05 eV on a centre and 1 point on a share nine times in ten, but another choice of orbitals often changes a share by 10 to 60% of itself, and typically moves a centre by 0.1 eV, or by 0.3 for an early metal's d and 0.7 for a metal's p."}, "notes": ["Our DFT code projects the states on free atoms' orbitals, made orthogonal by Löwdin's method, and our own script averages over energy, so counts and shares are approximate.", "A shell's centre is the mean energy of the middle 80% of its filled states, over all its element's atoms, and its marks are the means around their 10% and 90% points. Its count includes its share of the bonds, so a formally empty shell has one too.", "Energies are from the valence-band top, and states are counted down to −12 eV. A shell may have gaps between its marks, so its centre is a mean and needn't be a level. Weight in a distant band can pull a mark far out, and the centre too.", "The shares of the highest filled and the lowest empty state are means over any states that are degenerate with them. Those within 0.3 eV can differ, since a flatter band nearby can outweigh that state.", "The values leave out spin–orbit coupling.", "The remaining notes are on the crystal's structure and ground state.", "Nearly all the compounds of Fr from which the hull is built are copies of like elements' compounds, so a missing competing phase is likelier than usual.", "The gap in r²SCAN is typically 20 to 30% too narrow, by our tests."], "caution": "Some of these results are doubtful; see the notes after them.", "values": {"filled_shells": {"H 1s": {"electrons_per_atom": 1.7, "centre_eV": -1.21, "lower_mark_eV": -3.5, "upper_mark_eV": -0.3}}, "shares_within_0.3_eV_of_the_valence_band_top_percent": {"H 1s": 92, "the rest": 8}, "shares_within_0.3_eV_of_the_conduction_band_bottom_percent": {"H 1s": 2, "the rest": 98}, "shares_of_the_highest_filled_state_percent": {"H 1s": 93, "the rest": 7}, "shares_of_the_lowest_empty_state_percent": {"the rest": 100}}, "structure": {"cell": {"a": 4.348, "c": 15.251}, "sites": [["Fr", "4e", 0, 0, 0.3526], ["Mg", "2a", 0, 0, 0], ["H", "4c", 0, 0.5, 0], ["H", "4e", 0, 0, 0.1261]], "relaxed_in": "r²SCAN", "starting_structure": "a guess, made by putting other elements into another crystal's structure, with its cell estimated from like compounds, by learned potentials and a fit to DFT's volumes"}, "ground_state": {"method": "r²SCAN", "program": "our DFT code", "energy_above_hull_meV_per_atom": 15, "magnetic_order": "none"}, "notes_on_the_results": {"notes": ["The rest of the states lies in shells that aren't named, such as most elements' outer s, or in no orbital, as between the atoms. At the conduction-band bottom it is so large that the named shells are a poor description. Most metals' empty p shells aren't projected on, so their neighbours' counts and shares take in part of that weight.", "The remaining notes are on the crystal's structure and ground state.", "Another structure of this formula, one built by analogy with a form of Cs₂MgH₄, in space group Pnma, lies 12 meV per atom below the crystal."]}, "run_times": {"this_property": ["Our DFT code, r²SCAN single point with density of states (7 atoms, 6×6×6 k-mesh, 13×13×13 k-mesh for the density of states): 6 s on 16 vCPUs (Intel Xeon)."]}}